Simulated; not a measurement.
{"material": "I4/mcm Zr₂Ni(101) on Fm-3m PbS(100)", "family": "metals on semiconductors and insulators", "design": {"substrate": "PbS", "film": "Zr2Ni", "fit": 1}, "method": "One abrupt interface between two stoichiometric slabs in vacuum, at 0 K, with the film strained to the substrate. Indices are on the axes of each space group's standard setting. Each crystal was relaxed beforehand in r²SCAN+rVV10 in VASP. The learned potential PET-MAD ranked its faces and endings, and with D3 chose the arrangement, and but for magnetic metals and some other magnets set the film's thinning and inner displacements and each slab's far face, which DFT holds as they are. r²SCAN+rVV10 in our DFT code (PAW, 480 eV, dipole correction) relaxed up to 6 Å on each side of the interface, and the same atoms of each slab alone, for up to three pairs of endings. The values are those of the pair with the highest work of separation less the cost of its two cuts, which is the potential's less what the bare slabs gain in DFT. Band edges are those of the unstrained bulk crystals in HSE06, plus any spin–orbit shift, lined up by the atoms' potentials in each slab's middle, and followed to the interface along any field there. The spin–orbit shifts of PbS are HSE06's own, on that build. They're how far the whole zone's edges move, against the mean potential, when the coupling is turned on.", "check_against_measurements": {"summary": "The barriers were compared with published measurements on 249 pairs, whatever face was measured and with a pair's two barriers related by its measured gap, and were 0.45 eV off for electrons and 0.53 for holes (root mean square), with the largest misses on wide gaps. Their differences between two substrates under one metal beat predicting none, though for electrons only narrowly without the gaps of over 5 eV, but those between two metals on one substrate didn't: they were 0.44 eV off against 0.38, though 70% of those measured at 0.2 eV or more had the right sign. The works were compared with those of 62 pairs, mostly from liquid drops on ceramics or glass and then raised by 28% (the median by which the solid metals' calculated surface energies exceed their liquids' measured surface tensions), and were 0.76 J/m² too high on average, most of all on nitrides, SiC and diamond, and their differences were worse than predicting none (1.04 against 0.54 J/m²). The dipole is unchecked. Where two metals' barriers were calculated to differ by 0.65 eV or more, the measured difference was typically a third of that, so a ranking of metals is the calculation's, and may not hold in real contacts. The 25 electron barriers that were calculated at 0.6 eV or less, with 1.5 eV or more for holes, were 0.5 eV too low on average. About a fifth of the library was added after this comparison: most of its magnets, ordered alloys and semimetals, every crystal of over 24 atoms, and those with Pr, Nd or a noble gas. Eleven electron barriers with those metals, seven of them Cr's, were then 0.77 eV off, or 0.43 without Cr on BN, which was 2.2 eV too low. Three more were stopped unfinished.", "properties": {"electron barrier": {"bar": "missed, with an error in a change of substrate of 0.63 eV, against a bar of 0.40 and 1.31 for predicting no change", "least_change_taken_as_resolved": "0.65 eV"}, "hole barrier": {"bar": "missed, with an error in a change of substrate of 0.80 eV, against a bar of 0.40 and 1.71 for predicting no change", "least_change_taken_as_resolved": "0.8 eV"}}, "failed": {"a barrier's change between two metals on one substrate": "an error of 0.44 eV, against a bar of 0.40 and 0.38 for predicting no change", "work of separation": "an error in a change of 1.04 J/m², against a bar of 0.45 and 0.54 for predicting no change"}}, "known_limit": "Against measurements of liquid metals on crystals with a gap, this method's works of separation did worse than predicting no change. They are those of ideal, clean faces, and can be many times the measured ones, above all on diamond, SiC and nitrides. Our DFT code often warns that a k-mesh, which is shifted off Γ, lacks the crystal's symmetry. For 107 bulk crystals with that warning, the HSE06 gaps were within 0.1 eV of VASP's. Its effect on the slabs is untested.", "warnings": ["Nothing tests how far the two crystals would react in time, or whether this interface could be grown. Other faces, endings or oxygen contents can give very different values."], "caution": "Some of these results are doubtful; see the notes after them.", "substrate": {"formula": "PbS", "space_group": "Fm-3m", "lattice_lengths_A": [5.944, 5.944, 5.944], "face": "(100)", "cells_in_the_ending": 1, "outer_planes_before_relaxing": "PbS, PbS at 3.0 Å", "on_the_relaxed_bare_face": "each element's outermost atom lies at a depth of 0.0 Å for Pb and 0.0 Å for S", "hse06_gap_eV": 0.3, "r2scan_rvv10_gap_without_spin_orbit_coupling_eV": 0.59, "spin_orbit_coupling_included": true, "bare_ionisation_energy_eV": 4.4, "bare_electron_affinity_eV": 4.1}, "film": {"formula": "Zr2Ni", "space_group": "I4/mcm", "lattice_lengths_A": [6.451, 6.451, 5.235], "face": "(101)", "cells_in_the_ending": 1, "outer_planes_before_relaxing": "Zr, Ni at 0.3 Å, Zr at 0.7 Å, Zr at 2.0 Å", "on_the_relaxed_bare_face": "each element's outermost atom lies at a depth of 0.0 Å for Zr and 0.4 Å for Ni", "note": "The lattice lengths are the unstrained crystal's, and the bare levels the strained film's.", "bare_work_function_eV": 3.62}, "fit": "4 cells of Zr₂Ni(101) on 6 of PbS(100), with [10-1] along [011], in 106.0 Å² and 168 atoms; the film is strained by +1.2% and −2.3% in the plane and +0.9% along its normal", "values": {"electron_barrier_eV": 0.07, "hole_barrier_eV": 0.23, "work_of_separation_J_per_m2": 2.6, "shortest_distance_across_A": 2.26, "interface_dipole_eV": -0.55}, "standard_errors": {}, "definitions": {"electron_barrier_eV": "The substrate's conduction edge less the Fermi level.", "hole_barrier_eV": "The Fermi level less the substrate's valence edge.", "work_of_separation_J_per_m2": "The energy to part the interface into two relaxed slabs, with the film still strained.", "shortest_distance_across_A": "The shortest distance between an atom of the substrate and one of the film.", "interface_dipole_eV": "How far joining raises the film's levels against the substrate's, from where a common vacuum level puts them."}, "search": ["the learned potential PET-MAD, with D3's dispersion, relaxed 32 placings, and has a work of separation of 2.69 J/m² for this one", "PbS ends, before relaxing and in one cell of its face, in PbS, PbS at 3.0 Å", "Zr₂Ni ends, before relaxing and in one cell of its face, in Zr, Ni at 0.3 Å, Zr at 0.7 Å, Zr at 2.0 Å"], "other_endings": [], "bonding": "shortest distance across 2.26 Å (Ni–S, the film's atom first); contacts within 1.17 times their covalent radii and 0.7 Å of both atoms' shortest: Ni–S 3.8 per nm² at 2.26–2.40 Å, Zr–S 14.1 per nm² at 2.52–2.70 Å, Ni–Pb 4.7 per nm² at 2.75–2.94 Å, Zr–Pb 10.4 per nm² at 2.94–3.35 Å", "structure": {"cell_A": [[8.407, 0.0, 0.0], [0.0, 12.61, 0.0], [0.0, 0.0, 48.0]], "symbols": "Pb S Pb S Pb S Pb S Pb S Pb S Pb S Pb S Pb S Pb S Pb S Pb S Pb S Pb S Pb S Pb S Pb S Pb S Pb S Pb S Pb S Pb S Pb S Pb S Pb S Pb S Pb S Pb S Pb S Pb S Pb S Pb S Pb S Pb S Pb S Pb S Pb S Pb S Pb S Pb S Pb S Pb S Pb S Pb S Pb S Pb S Pb S Pb S Zr Ni Zr Zr Ni Zr Zr Ni Zr Zr Ni Zr Zr Ni Zr Zr Ni Zr Zr Ni Zr Zr Ni Zr Zr Ni Zr Zr Ni Zr Zr Ni Zr Zr Ni Zr Zr Ni Zr Zr Ni Zr Zr Ni Zr Zr Ni Zr Zr Ni Zr Zr Ni Zr Zr Ni Zr Zr Ni Zr Zr Ni Zr Zr Ni Zr Zr Ni Zr Zr Ni Zr", "substrate_atoms": 96, "positions_from_the_learned_potential_A": [[2.11, 2.1, 6.99], [0.01, 0.01, 7.04], [0.0, 12.61, 9.81], [2.11, 2.1, 9.77], [2.1, 2.1, 12.92], [0.0, 0.0, 12.92], [0.0, 0.0, 15.89], [2.1, 2.1, 15.89], [2.1, 2.1, 18.87], [0.0, 0.0, 18.87], [0.0, 0.0, 21.84], [2.1, 2.1, 21.84], [2.08, 2.16, 24.77], [8.39, 12.6, 24.7], [7.31, 0.55, 29.03], [8.04, 4.03, 28.81], [2.11, 6.31, 6.99], [0.01, 4.21, 7.04], [0.0, 4.2, 9.81], [2.11, 6.3, 9.77], [2.1, 6.3, 12.92], [0.0, 4.2, 12.92], [8.41, 4.2, 15.89], [2.1, 6.3, 15.89], [2.1, 6.3, 18.87], [8.41, 4.2, 18.87], [0.0, 4.2, 21.84], [2.1, 6.3, 21.84], [2.16, 6.26, 24.67], [8.39, 4.2, 24.69], [5.58, 4.91, 27.61], [7.1, 7.06, 29.77], [2.11, 10.51, 6.99], [0.01, 8.41, 7.04], [0.0, 8.4, 9.81], [2.11, 10.51, 9.77], [2.1, 10.51, 12.92], [0.0, 8.41, 12.92], [0.0, 8.41, 15.89], [2.1, 10.51, 15.89], [2.1, 10.51, 18.87], [0.0, 8.41, 18.87], [0.0, 8.41, 21.84], [2.1, 10.51, 21.84], [2.11, 10.54, 24.74], [8.36, 8.41, 24.7], [6.48, 10.45, 27.97], [0.72, 10.15, 28.17], [6.31, 2.1, 6.99], [4.21, 0.01, 7.04], [4.21, 12.61, 9.81], [6.31, 2.1, 9.77], [6.3, 2.1, 12.92], [4.2, 0.0, 12.92], [4.2, 0.0, 15.89], [6.3, 2.1, 15.89], [6.3, 2.1, 18.87], [4.2, 0.0, 18.87], [4.2, 0.0, 21.84], [6.3, 2.1, 21.84], [6.36, 2.07, 24.72], [4.17, 12.57, 24.66], [2.77, 1.13, 27.89], [5.5, 1.94, 27.61], [6.31, 6.31, 6.99], [4.21, 4.21, 7.04], [4.21, 4.2, 9.81], [6.31, 6.3, 9.77], [6.3, 6.3, 12.92], [4.2, 4.2, 12.92], [4.2, 4.2, 15.89], [6.3, 6.3, 15.89], [6.3, 6.3, 18.87], [4.2, 4.2, 18.87], [4.2, 4.2, 21.84], [6.3, 6.3, 21.84], [6.36, 6.42, 24.67], [4.16, 4.2, 24.74], [2.81, 3.96, 28.96], [4.15, 7.35, 28.66], [6.31, 10.51, 6.99], [4.21, 8.41, 7.04], [4.21, 8.4, 9.81], [6.31, 10.51, 9.77], [6.3, 10.51, 12.92], [4.2, 8.41, 12.92], [4.2, 8.41, 15.89], [6.3, 10.51, 15.89], [6.3, 10.51, 18.87], [4.2, 8.41, 18.87], [4.2, 8.41, 21.84], [6.3, 10.51, 21.84], [6.29, 10.56, 24.69], [4.19, 8.4, 24.68], [1.6, 7.61, 27.71], [3.27, 10.24, 29.77], [0.23, 0.66, 41.01], [2.7, 1.7, 40.69], [5.22, 0.59, 40.38], [6.83, 2.65, 39.09], [0.92, 1.62, 38.75], [3.52, 2.65, 38.41], [5.21, 0.58, 37.05], [7.75, 1.62, 36.67], [6.1, 3.74, 36.33], [3.58, 2.66, 34.99], [6.15, 1.63, 34.63], [0.29, 2.66, 34.25], [6.15, 3.74, 32.87], [4.55, 1.64, 32.51], [7.08, 0.61, 32.23], [0.35, 2.63, 30.79], [2.88, 1.59, 30.55], [5.39, 2.71, 30.05], [0.23, 6.96, 41.01], [2.7, 8.0, 40.69], [5.22, 6.89, 40.38], [6.83, 8.96, 39.09], [0.92, 7.92, 38.75], [3.52, 8.95, 38.41], [5.21, 6.89, 37.05], [7.75, 7.92, 36.67], [6.1, 10.04, 36.33], [3.58, 8.95, 35.04], [6.13, 7.91, 34.65], [0.28, 8.99, 34.27], [6.17, 10.07, 32.96], [4.51, 7.91, 32.57], [7.03, 6.9, 32.37], [0.27, 9.01, 30.53], [2.76, 7.99, 30.4], [5.37, 8.9, 30.28], [4.43, 3.81, 41.01], [6.9, 4.85, 40.69], [1.02, 3.74, 40.38], [2.63, 5.8, 39.09], [5.13, 4.77, 38.75], [7.72, 5.8, 38.41], [1.01, 3.74, 37.05], [3.55, 4.77, 36.67], [1.9, 6.89, 36.33], [7.8, 5.79, 35.04], [1.93, 4.78, 34.61], [4.44, 5.81, 34.27], [1.94, 6.91, 32.85], [0.3, 4.77, 32.53], [2.83, 3.73, 32.2], [4.44, 5.87, 30.79], [6.86, 4.84, 30.55], [0.94, 5.84, 30.2], [4.43, 10.12, 41.01], [6.9, 11.15, 40.69], [1.02, 10.04, 40.38], [2.63, 12.11, 39.09], [5.13, 11.08, 38.75], [7.72, 12.11, 38.41], [1.01, 10.04, 37.05], [3.55, 11.08, 36.67], [1.9, 0.59, 36.33], [7.8, 12.12, 34.99], [1.94, 11.08, 34.63], [4.48, 12.15, 34.26], [1.96, 0.56, 32.85], [0.36, 11.03, 32.46], [2.83, 10.01, 32.33], [4.57, 12.19, 30.86], [7.0, 11.02, 30.68], [1.38, 11.94, 30.06]], "relaxed_positions_A": [[2.11, 2.1, 6.99], [0.01, 0.01, 7.04], [0.0, 12.61, 9.81], [2.11, 2.1, 9.77], [2.1, 2.1, 12.92], [0.0, 0.0, 12.92], [0.0, 0.0, 15.89], [2.1, 2.1, 15.89], [2.1, 2.1, 18.87], [0.0, 0.0, 18.87], [0.0, 0.0, 21.84], [2.1, 2.1, 21.84], [2.08, 2.17, 24.73], [8.41, 12.61, 24.69], [7.43, 0.59, 28.88], [7.89, 3.96, 28.86], [2.11, 6.31, 6.99], [0.01, 4.21, 7.04], [0.0, 4.2, 9.81], [2.11, 6.3, 9.77], [2.1, 6.3, 12.92], [0.0, 4.2, 12.92], [8.41, 4.2, 15.89], [2.1, 6.3, 15.89], [2.1, 6.3, 18.87], [8.41, 4.2, 18.87], [0.0, 4.2, 21.84], [2.1, 6.3, 21.84], [2.15, 6.27, 24.66], [8.4, 4.22, 24.7], [5.51, 4.95, 27.54], [7.11, 7.09, 29.77], [2.11, 10.51, 6.99], [0.01, 8.41, 7.04], [0.0, 8.4, 9.81], [2.11, 10.51, 9.77], [2.1, 10.51, 12.92], [0.0, 8.41, 12.92], [0.0, 8.41, 15.89], [2.1, 10.51, 15.89], [2.1, 10.51, 18.87], [0.0, 8.41, 18.87], [0.0, 8.41, 21.84], [2.1, 10.51, 21.84], [2.13, 10.55, 24.72], [8.39, 8.42, 24.7], [6.4, 10.51, 27.95], [0.62, 10.13, 28.23], [6.31, 2.1, 6.99], [4.21, 0.01, 7.04], [4.21, 12.61, 9.81], [6.31, 2.1, 9.77], [6.3, 2.1, 12.92], [4.2, 0.0, 12.92], [4.2, 0.0, 15.89], [6.3, 2.1, 15.89], [6.3, 2.1, 18.87], [4.2, 0.0, 18.87], [4.2, 0.0, 21.84], [6.3, 2.1, 21.84], [6.36, 2.07, 24.69], [4.19, 12.58, 24.65], [2.81, 1.09, 27.86], [5.49, 1.84, 27.61], [6.31, 6.31, 6.99], [4.21, 4.21, 7.04], [4.21, 4.2, 9.81], [6.31, 6.3, 9.77], [6.3, 6.3, 12.92], [4.2, 4.2, 12.92], [4.2, 4.2, 15.89], [6.3, 6.3, 15.89], [6.3, 6.3, 18.87], [4.2, 4.2, 18.87], [4.2, 4.2, 21.84], [6.3, 6.3, 21.84], [6.38, 6.45, 24.65], [4.18, 4.2, 24.76], [2.78, 3.9, 28.92], [4.16, 7.33, 28.61], [6.31, 10.51, 6.99], [4.21, 8.41, 7.04], [4.21, 8.4, 9.81], [6.31, 10.51, 9.77], [6.3, 10.51, 12.92], [4.2, 8.41, 12.92], [4.2, 8.41, 15.89], [6.3, 10.51, 15.89], [6.3, 10.51, 18.87], [4.2, 8.41, 18.87], [4.2, 8.41, 21.84], [6.3, 10.51, 21.84], [6.31, 10.56, 24.67], [4.2, 8.41, 24.68], [1.56, 7.63, 27.75], [3.24, 10.24, 29.8], [0.22, 0.66, 41.0], [2.69, 1.7, 40.68], [5.21, 0.59, 40.37], [6.82, 2.65, 39.09], [0.92, 1.62, 38.75], [3.51, 2.65, 38.4], [5.2, 0.58, 37.05], [7.74, 1.62, 36.67], [6.09, 3.74, 36.32], [3.6, 2.64, 34.99], [6.18, 1.63, 34.61], [0.32, 2.63, 34.24], [6.13, 3.74, 32.89], [4.62, 1.62, 32.5], [7.14, 0.6, 32.22], [0.39, 2.6, 30.79], [2.95, 1.58, 30.57], [5.43, 2.72, 30.0], [0.22, 6.96, 41.0], [2.69, 8.0, 40.68], [5.21, 6.89, 40.37], [6.82, 8.96, 39.09], [0.92, 7.92, 38.75], [3.51, 8.95, 38.4], [5.2, 6.89, 37.05], [7.74, 7.92, 36.67], [6.09, 10.04, 36.32], [3.59, 8.94, 35.02], [6.12, 7.92, 34.65], [0.27, 8.99, 34.27], [6.16, 10.05, 32.93], [4.49, 7.87, 32.56], [6.98, 6.92, 32.36], [0.24, 8.99, 30.65], [2.75, 7.99, 30.42], [5.35, 8.89, 30.25], [4.42, 3.81, 41.0], [6.89, 4.85, 40.68], [1.01, 3.74, 40.37], [2.62, 5.8, 39.09], [5.12, 4.77, 38.75], [7.72, 5.8, 38.4], [1.0, 3.74, 37.05], [3.54, 4.77, 36.67], [1.89, 6.89, 36.32], [7.79, 5.78, 35.03], [1.93, 4.76, 34.6], [4.42, 5.81, 34.28], [1.89, 6.89, 32.84], [0.28, 4.73, 32.55], [2.82, 3.7, 32.21], [4.37, 5.85, 30.76], [6.81, 4.86, 30.63], [0.88, 5.77, 30.18], [4.42, 10.12, 41.0], [6.89, 11.15, 40.68], [1.01, 10.04, 40.37], [2.62, 12.11, 39.09], [5.12, 11.08, 38.75], [7.72, 12.11, 38.4], [1.0, 10.04, 37.05], [3.54, 11.08, 36.67], [1.89, 0.59, 36.32], [7.81, 12.1, 34.98], [1.95, 11.08, 34.62], [4.53, 12.15, 34.26], [2.01, 0.53, 32.86], [0.38, 11.01, 32.49], [2.83, 10.01, 32.33], [4.59, 12.18, 30.82], [7.05, 11.1, 30.65], [1.41, 11.94, 30.05]], "largest_force_eV_per_A": 0.048}, "notes_on_the_results": {"warnings": ["Spin–orbit coupling may close or invert PbS's gap, so its edges may be out by a few tenths of an eV.", "The joined cell has rearranged, moving an atom of S in PbS by 4.0 Å, and another search could end elsewhere.", "The crystals have begun to react or mix, and the values include that. These atoms have lost at least half of their shortest bonds to their own crystal, and are bonded to the other: 2 S of PbS (from Pb to Ni) and 2 Pb of PbS (from S to Ni).", "The comparison with measurements had no search of the whole zone, and took every spin–orbit shift from r²SCAN, so it doesn't test how the edges of PbS are found here."]}, "run_times": ["structure search with the learned potential PET-MAD and D3 (168 atoms): 370 s on 16 vCPUs (AMD EPYC).", "r²SCAN+rVV10 potentials and edges of a bulk crystal in our DFT code (2 atoms): 5 s on 16 vCPUs (AMD EPYC).", "HSE06 band edges of a bulk crystal in our DFT code (2 atoms): 8 s on 16 vCPUs (AMD EPYC).", "r²SCAN+rVV10 relaxation of a slab in our DFT code, 3 runs (72 to 168 atoms): 40 to 627 s each on 16 vCPUs (Intel Xeon).", "r²SCAN+rVV10 single point of a slab in our DFT code (168 atoms): 414 s on 60 vCPUs (Intel Xeon).", "r²SCAN+rVV10 single point of a slab in our DFT code, 2 runs (72 to 96 atoms): 75 to 384 s each on 16 vCPUs (Intel Xeon).", "HSE06 band edges of PbS, at listed points and over the zone, in our DFT code (2 atoms): 9 s on 16 vCPUs (AMD EPYC).", "HSE06 band edges of PbS over the zone, without and with spin–orbit coupling, each started from r²SCAN, in our DFT code (2 atoms): 54 s on 16 vCPUs (Intel Xeon)."]}